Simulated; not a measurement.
{"formula": "ZrNiC", "space_group": "P-62m", "property": "orbital make-up of the electronic states", "method": {"name": "r²SCAN, with Löwdin's projections of the states", "program": "our DFT code", "known_error": "In our tests on 61 crystals, our DFT code and VASP agreed within 0.05 eV on a centre and 1 point on a share nine times in ten, but another choice of orbitals often changes a share by 10 to 60% of itself, and typically moves a centre by 0.1 eV, or by 0.3 for an early metal's d and 0.7 for a metal's p."}, "notes": ["Our DFT code projects the states on free atoms' orbitals, made orthogonal by Löwdin's method, and our own script averages over energy, so counts and shares are approximate.", "A shell's centre is the mean energy of the middle 80% of its filled states, over all its element's atoms, and its marks are the means around their 10% and 90% points. Its count includes its share of the bonds, so a formally empty shell has one too.", "Energies are from the Fermi level, and states are counted down to −12 eV, or −17 for Zr 4d and C 2p. A shell may have gaps between its marks, so its centre is a mean and needn't be a level. Weight in a distant band can pull a mark far out, and the centre too.", "Densities of states are of both spins, and are converged to about 5%, except beside narrow peaks and in dips. Those at the Fermi level are averaged over about 0.1 eV, so beside a steep edge they take in its tail.", "The rest of the states lies in shells that aren't named, such as most elements' outer s, or in no orbital, as between the atoms. Most metals' empty p shells aren't projected on, so their neighbours' counts and shares take in part of that weight."], "values": {"filled_shells": {"Zr 4d": {"electrons_per_atom": 3.0, "centre_eV": -3.43, "lower_mark_eV": null, "upper_mark_eV": -0.7}, "Ni 3d": {"electrons_per_atom": 8.8, "centre_eV": -2.26, "lower_mark_eV": -4.2, "upper_mark_eV": -0.7}, "C 2p": {"electrons_per_atom": 3.4, "centre_eV": -3.92, "lower_mark_eV": -5.9, "upper_mark_eV": -1.2}}, "states_at_the_fermi_level_per_eV_per_atom": 0.19, "mean_states_per_eV_per_atom_in_ranges_from_the_fermi_level": {"−1.5 to 0 eV": 0.65, "−0.3 to 0 eV": 0.65, "0 to 0.3 eV": 0.14, "0 to 1.5 eV": 0.35}, "shares_at_the_fermi_level_percent": {"Ni 3d": 50, "Zr 4d": 29, "C 2p": 18, "the rest": 3}, "states_at_the_fermi_level_per_eV_per_atom_of_its_element": {"Zr 4d": 0.17, "Ni 3d": 0.29, "C 2p": 0.1}}, "structure": {"cell": {"a": 5.966, "c": 3.336}, "sites": [["Zr", "3f", 0.4017, 0, 0], ["Ni", "3g", 0.7496, 0, 0.5], ["C", "1a", 0, 0, 0], ["C", "2d", "1/3", "2/3", 0.5]], "relaxed_in": "r²SCAN", "starting_structure": "a guess, made by putting other elements into a known structure and scaling its cell"}, "ground_state": {"method": "r²SCAN", "program": "our DFT code", "energy_above_hull_meV_per_atom": 327, "magnetic_order": "none"}, "notes_on_the_results": {"notes": ["Part of Zr 4d lies far down, among the s bands, which pull its lower mark down to −8.6 eV, so that isn't given as a value.", "Within 1.5 eV of the Fermi level the density of states, per eV and atom and averaged over about 0.1 eV, is highest (1.21) at −0.35 eV. It stays above half of that from −0.72 to −0.18 eV. Within 1.5 eV of the Fermi level it is lowest (0.13) at +0.10 eV."]}, "run_times": {"this_property": ["Our DFT code, r²SCAN single point with density of states (9 atoms, 539 k-points, 3,380-point k-mesh for the density of states): 71 s on 4 vCPUs (AMD EPYC)."]}}